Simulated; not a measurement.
{"formula": "KRaCl3", "space_group": "R-3", "property": "effective masses", "method": {"name": "r²SCAN+rVV10 without spin–orbit coupling or phonons, as the bare bands' conductivity masses, averaged over each edge's carriers at 300 K", "program": "The DFT code and BoltzTraP2 26.3.1"}, "notes": ["A carrier's mass is the harmonic mean over directions.", "The distance to the next band is the least at one k-point, among the states within 0.1 eV of the edge.", "Spin–orbit coupling on its heavy atoms can change the masses markedly.", "Coordinates of k are in the reciprocal axes of the conventional cell.", "The remaining notes are on the crystal's structure and ground state.", "Nearly all the compounds of Ra from which the hull is built are copies of like elements' compounds, so a missing competing phase is likelier than usual.", "The gap of a halide in r²SCAN+rVV10 is typically 25 to 35% too narrow, by our tests."], "caution": "Some of these results are doubtful; see the notes after them.", "structure": {"cell": {"a": 8.065, "c": 19.76}, "sites": [["K", "6c", 0, 0, 0.1404], ["Ra", "6c", 0, 0, 0.3593], ["Cl", "18f", 0.0014, 0.2873, 0.7502]], "relaxed_in": "r²SCAN+rVV10", "starting_structure": "a guess, made by putting other elements into another crystal's structure, with its cell estimated from like compounds, by learned potentials and a fit to DFT's volumes"}, "values": {"electron_mass_mₑ": 0.48, "electron_masses_by_direction_mₑ": {"in the ab plane": 0.5, "along c": 0.45}, "electron_density_of_states_mass_mₑ": 0.47, "effective_density_of_conduction_states_at_300_K_per_cm3": 8.2e+18, "conduction_bottom_at": "Γ", "distance_to_the_next_conduction_band_eV": 1.38, "hole_mass_mₑ": 12, "hole_masses_by_direction_mₑ": {"in the ab plane": 13, "along c": 11}, "hole_density_of_states_mass_mₑ": 21, "effective_density_of_valence_states_at_300_K_per_cm3": 2.5e+21, "valence_top_at": "near k = (0.13, 0.4, 0.33)", "distance_to_the_next_valence_band_eV": 0.0}, "ground_state": {"method": "r²SCAN+rVV10", "program": "dft", "energy_above_hull_meV_per_atom": 111, "magnetic_order": "none"}, "notes_on_the_results": {"on_the_method": {"known_error": "We have no test on bands as narrow as its holes', whose masses depend strongly on the functional, and whose real carriers often hop as small polarons, while in our tests the electrons' masses of 12 semiconductors were 8% off HSE06's."}}, "run_times": {"this_property": ["r²SCAN+rVV10 single point with band energies, 3 runs (10 atoms, 3×3×3 k-mesh): from 19 s (bands at 1 k-point) to 32 s (bands at 34 k-points) on 4 vCPUs (Intel Xeon), summing to 72 s.", "r²SCAN+rVV10 single point with band energies, 4 runs (10 atoms, 3×3×3 k-mesh): from 19 s (bands at 185 k-points) to 39 s (bands at 320 k-points) on 16 vCPUs (Intel Xeon), summing to 2.1 min.", "BoltzTraP2, band interpolation and Boltzmann transport (10 atoms, 12 bands, 471 irreducible k-points): 12 s on 4 vCPUs (AMD EPYC).", "Together these used 39 vCPU-minutes."]}}